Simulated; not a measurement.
{"series": "Wet etching by OH⁻, with 3 further water molecules: Si–GeH₃, with F or GeH₃ on the centre", "what_changes": "the number of GeH₃ groups on the centre", "about": "These values are gathered from the members' own records, and the series may have further members that aren't given here. A pair of members is compared in the methods that have both. The methods disagree on it if two put it in opposite orders, each by more than any stated margin, and it's otherwise too close to tell if one is within that margin. Signs are counted likewise. A percentage is null where the mean size is within the margin. Agreement between methods doesn't show that they're right.", "quantities": [{"quantity": "the free-energy barrier at 25 °C, in kJ/mol, as the largest rise from the separate reactants, their complex or an intermediate", "methods_and_checks": ["Each cluster is a free molecule, whose name gives the bond that breaks after a dash, or as atoms 1 and 2 of its SMILES, and one step's rate isn't a film's etch rate. The functionals' values are def2-TZVPD single points by PySCF 2.15.1, in SMD water unless another continuum is named, on B3LYP-D4's structures, which a learned potential proposed, and with B3LYP-D4's vibrations. Any CCSD(T) is Psi4 1.11's DLPNO, with MP2's correction to the basis limit and ωB97M-V's solvation. The separate reactants are the cluster alone, and the etchant with its waters, each at 1 mol/L but for water, which is pure. Every method's barrier is along the path whose top is the lowest found by ωB97M-V, though it may start from a minimum beside that path, and every method's highest free energy is on that same path, which needn't be the lowest by the other methods. These calculations missed their check against measurements. ωB97M-V's barriers are 13 kJ/mol (17%) off on average for molecules in water, and order 49 of 53 clearly different pairs rightly, but its differences are about as far off as the measured ones are large. Against films' etch rates it's 27 kJ/mol (30%) off for Si, Ge and their compounds, and 44 (54%) too low for metals' oxides. It orders only 24 of 35 clear pairs of films rightly, and wrongly makes nitride faster than silica in dilute HF, and Ge slower than Si in H₂O₂.", "Water's own path also runs in such a bath, so a barrier above water's doesn't mean that this etchant slows the step."], "members": [{"member": "SiF₃–GeH₃", "note": "Associative.", "ωB97M-V": 50.4, "PBE0-D3(BJ)": 50.6, "r²SCAN-D4": 46.8, "LC-ωPBE-D3(BJ)": 75.0, "CCSD(T)": 46.9, "ωB97M-V in C-PCM": 45.7}, {"member": "Si(GeH₃)F₂–GeH₃", "note": "Associative. Its record lists a doubt.", "ωB97M-V": 39.2, "PBE0-D3(BJ)": 43.9, "r²SCAN-D4": 37.9, "LC-ωPBE-D3(BJ)": 44.8, "ωB97M-V in C-PCM": 39.1}, {"member": "Si(GeH₃)₂F–GeH₃", "note": "Associative.", "ωB97M-V": 32.7, "PBE0-D3(BJ)": 36.9, "r²SCAN-D4": 29.8, "LC-ωPBE-D3(BJ)": 37.3, "ωB97M-V in C-PCM": 28.5}, {"member": "Si(GeH₃)₃–GeH₃", "note": "Associative.", "ωB97M-V": 55.5, "PBE0-D3(BJ)": 68.4, "r²SCAN-D4": 63.7, "LC-ωPBE-D3(BJ)": 74.1, "ωB97M-V in C-PCM": 58.2}], "agreement": {"margin": 4.0, "all methods": {"on_each_member's_sign": {"agree": 4, "disagree": 0}, "on_each_pair's_order": {"agree": 5, "disagree": 0, "too_close_to_tell": 1}}, "PBE0-D3(BJ) against ωB97M-V": {"on_each_member's_sign": {"agree": 4, "disagree": 0}, "on_each_pair's_order": {"agree": 6, "disagree": 0}, "mean_difference": 5.5, "mean_absolute_difference_as_percent_of_the_mean_size": 12.4, "mean_absolute_difference_in_changes_between_members_as_percent_of_their_mean_size": 48.5}, "r²SCAN-D4 against ωB97M-V": {"on_each_member's_sign": {"agree": 4, "disagree": 0}, "on_each_pair's_order": {"agree": 6, "disagree": 0}, "mean_difference": 0.1, "mean_absolute_difference_as_percent_of_the_mean_size": 9.0, "mean_absolute_difference_in_changes_between_members_as_percent_of_their_mean_size": 46.5}, "LC-ωPBE-D3(BJ) against ωB97M-V": {"on_each_member's_sign": {"agree": 4, "disagree": 0}, "on_each_pair's_order": {"agree": 5, "disagree": 0, "too_close_to_tell": 1}, "mean_difference": 13.3, "mean_absolute_difference_as_percent_of_the_mean_size": 30.0, "mean_absolute_difference_in_changes_between_members_as_percent_of_their_mean_size": 91.7}, "ωB97M-V in C-PCM against ωB97M-V": {"on_each_member's_sign": {"agree": 4, "disagree": 0}, "on_each_pair's_order": {"agree": 6, "disagree": 0}, "mean_difference": -1.57, "mean_absolute_difference_as_percent_of_the_mean_size": 6.6, "mean_absolute_difference_in_changes_between_members_as_percent_of_their_mean_size": 33.0}}}, {"quantity": "the path's highest free energy above the separate reactants at 25 °C, in kJ/mol", "methods_and_checks": ["Each cluster is a free molecule, whose name gives the bond that breaks after a dash, or as atoms 1 and 2 of its SMILES, and one step's rate isn't a film's etch rate. The functionals' values are def2-TZVPD single points by PySCF 2.15.1, in SMD water unless another continuum is named, on B3LYP-D4's structures, which a learned potential proposed, and with B3LYP-D4's vibrations. Any CCSD(T) is Psi4 1.11's DLPNO, with MP2's correction to the basis limit and ωB97M-V's solvation. The separate reactants are the cluster alone, and the etchant with its waters, each at 1 mol/L but for water, which is pure. Every method's barrier is along the path whose top is the lowest found by ωB97M-V, though it may start from a minimum beside that path, and every method's highest free energy is on that same path, which needn't be the lowest by the other methods. These calculations missed their check against measurements. ωB97M-V's barriers are 13 kJ/mol (17%) off on average for molecules in water, and order 49 of 53 clearly different pairs rightly, but its differences are about as far off as the measured ones are large. Against films' etch rates it's 27 kJ/mol (30%) off for Si, Ge and their compounds, and 44 (54%) too low for metals' oxides. It orders only 24 of 35 clear pairs of films rightly, and wrongly makes nitride faster than silica in dilute HF, and Ge slower than Si in H₂O₂.", "Water's own path also runs in such a bath, so a barrier above water's doesn't mean that this etchant slows the step."], "members": [{"member": "SiF₃–GeH₃", "ωB97M-V": 42.0, "PBE0-D3(BJ)": 44.5, "r²SCAN-D4": 38.2, "LC-ωPBE-D3(BJ)": 46.3, "CCSD(T)": 46.8, "ωB97M-V in C-PCM": 45.0}, {"member": "Si(GeH₃)F₂–GeH₃", "ωB97M-V": 39.2, "PBE0-D3(BJ)": 43.9, "r²SCAN-D4": 37.9, "LC-ωPBE-D3(BJ)": 44.5, "ωB97M-V in C-PCM": 39.1}, {"member": "Si(GeH₃)₂F–GeH₃", "ωB97M-V": 32.7, "PBE0-D3(BJ)": 36.9, "r²SCAN-D4": 29.8, "LC-ωPBE-D3(BJ)": 37.3, "ωB97M-V in C-PCM": 28.5}, {"member": "Si(GeH₃)₃–GeH₃", "ωB97M-V": 55.5, "PBE0-D3(BJ)": 68.4, "r²SCAN-D4": 63.7, "LC-ωPBE-D3(BJ)": 74.1, "ωB97M-V in C-PCM": 58.2}], "agreement": {"margin": 4.0, "all methods": {"on_each_member's_sign": {"agree": 4, "disagree": 0}, "on_each_pair's_order": {"agree": 5, "disagree": 0, "too_close_to_tell": 1}}, "PBE0-D3(BJ) against ωB97M-V": {"on_each_member's_sign": {"agree": 4, "disagree": 0}, "on_each_pair's_order": {"agree": 5, "disagree": 0, "too_close_to_tell": 1}, "mean_difference": 6.07, "mean_absolute_difference_as_percent_of_the_mean_size": 14.3, "mean_absolute_difference_in_changes_between_members_as_percent_of_their_mean_size": 44.5}, "r²SCAN-D4 against ωB97M-V": {"on_each_member's_sign": {"agree": 4, "disagree": 0}, "on_each_pair's_order": {"agree": 5, "disagree": 0, "too_close_to_tell": 1}, "mean_difference": 0.05, "mean_absolute_difference_as_percent_of_the_mean_size": 9.6, "mean_absolute_difference_in_changes_between_members_as_percent_of_their_mean_size": 52.8}, "LC-ωPBE-D3(BJ) against ωB97M-V": {"on_each_member's_sign": {"agree": 4, "disagree": 0}, "on_each_pair's_order": {"agree": 5, "disagree": 0, "too_close_to_tell": 1}, "mean_difference": 8.2, "mean_absolute_difference_as_percent_of_the_mean_size": 19.4, "mean_absolute_difference_in_changes_between_members_as_percent_of_their_mean_size": 61.2}, "ωB97M-V in C-PCM against ωB97M-V": {"on_each_member's_sign": {"agree": 4, "disagree": 0}, "on_each_pair's_order": {"agree": 5, "disagree": 0, "too_close_to_tell": 1}, "mean_difference": 0.35, "mean_absolute_difference_as_percent_of_the_mean_size": 5.9, "mean_absolute_difference_in_changes_between_members_as_percent_of_their_mean_size": 34.3}}}]}